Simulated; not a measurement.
{"series": "Local modes of H_i in β-Si₃N₄, by charge", "what_changes": "the charge", "about": "These values are gathered from the members' own records, and the series may have further members that aren't given here. A pair of members is compared in the methods that have both. The methods disagree on it if two put it in opposite orders, each by more than any stated margin, and it's otherwise too close to tell if one is within that margin. Signs are counted likewise. A percentage is null where the mean size is within the margin. Agreement between methods doesn't show that they're right.", "quantities": [{"quantity": "the harmonic wavenumber of the highest local vibrational mode of the defect's light atoms and their neighbours, in cm⁻¹", "methods_and_checks": ["Plane-wave PAW DFT in VASP, by finite displacements, in cells of 64 to 224 sites. Each method relaxes the defect itself, on one fixed lattice. A mode counts as local only outside the host's phonon bands, so a defect with none may still vibrate faster than one whose mode lies in a gap between them. Another method's value is for the mode that is highest in r²SCAN, though it may not be that method's own highest. It's r²SCAN's value times their ratio, which may be from a smaller cell or fewer k-points. A small v is a vacancy. For modes of H, r²SCAN passed a check against 43 measured lines, mostly stretches, in Si, Ge, III–V and II–VI compounds and oxides. Taking the anharmonic fundamental where one is given, it was 3.3% off on average and 12% at worst, and its changes between defects in one host were 15% off, with the right sign in all 61 that were over 3%. Ten of those stretches have only a harmonic value, which was 5% too high on average. With the same anharmonic shifts, HSE06 was about 4% off (mostly too high), PBEsol 6% (mostly too low) and RPBE 3%."], "members": [{"member": "-1", "note": "In r²SCAN it lies 85% above the host's phonon bands. The light atom with the largest share is H (97%), which is nearest to Si at 1.59 Å and Si at 1.59 Å.", "r²SCAN": 2077.0, "HSE06": 2069.0, "PBEsol": 2008.0, "RPBE": 2026.0}, {"member": "+1", "note": "In r²SCAN it lies 117% above the host's phonon bands. The light atom with the largest share is H (92%), which is nearest to N at 1.08 Å.", "r²SCAN": 2438.0, "HSE06": 2513.0, "PBEsol": 2099.0, "RPBE": 2334.0}], "agreement": {"margin": 10.0, "all methods": {"on_each_member's_sign": {"agree": 2, "disagree": 0}, "on_each_pair's_order": {"agree": 1, "disagree": 0}}, "HSE06 against r²SCAN": {"on_each_member's_sign": {"agree": 2, "disagree": 0}, "on_each_pair's_order": {"agree": 1, "disagree": 0}, "mean_difference": 33.5, "mean_absolute_difference_as_percent_of_the_mean_size": 1.8, "mean_absolute_difference_in_changes_between_members_as_percent_of_their_mean_size": 23.0}, "PBEsol against r²SCAN": {"on_each_member's_sign": {"agree": 2, "disagree": 0}, "on_each_pair's_order": {"agree": 1, "disagree": 0}, "mean_difference": -204.0, "mean_absolute_difference_as_percent_of_the_mean_size": 9.0, "mean_absolute_difference_in_changes_between_members_as_percent_of_their_mean_size": 74.8}, "RPBE against r²SCAN": {"on_each_member's_sign": {"agree": 2, "disagree": 0}, "on_each_pair's_order": {"agree": 1, "disagree": 0}, "mean_difference": -77.5, "mean_absolute_difference_as_percent_of_the_mean_size": 3.4, "mean_absolute_difference_in_changes_between_members_as_percent_of_their_mean_size": 14.7}}}]}